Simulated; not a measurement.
{"series": "Diffusion of P along the Σ9 (221)[1-10] symmetric tilt boundary of metals", "what_changes": "the host", "about": "These values are gathered from the members' own records, and the series may have further members that aren't given here. A pair of members is compared in the methods that have both. The methods disagree on it if two put it in opposite orders, each by more than any stated margin, and it's otherwise too close to tell if one is within that margin. Signs are counted likewise. A percentage is null where the mean size is within the margin. Agreement between methods doesn't show that they're right.", "quantities": [{"quantity": "activation energy in the easiest direction, in eV", "methods_and_checks": [{"for": ["Ni (fcc)"], "about": "Each activation energy counts from the lowest state in its own cell, so a boundary that binds the mover can have a higher one than the crystal and still carry more. H, B, C, N and O were made to travel only as interstitials. This sort missed its lab check, of activation energies in metals. Differences between guests in one metal were off by 0.41 eV, or 148% of their measured size. Differences between metals' self-diffusion were off by 0.50 eV, or 54% of their measured size. Most guests' measurements are of the triple product, which includes segregation, and were compared with the route's top over the guest in the perfect crystal. The median of three of our higher-energy boundaries stood for a polycrystal. Each was taken in its easiest direction, though a real polycrystal needs the harder ones too."}, {"for": ["Cu (fcc)", "Mo (bcc)", "Rh (fcc)", "Ir (fcc)"], "about": "r²SCAN forms and saddles in the DFT code, from a learned potential's search, with the other methods as single points on those structures, scaled to their own lattices. They're at 0 K, with one defect in a small periodic cell. Each activation energy counts from the lowest state in its own cell, so a boundary that binds the mover can have a higher one than the crystal and still carry more. H, B, C, N and O were made to travel only as interstitials. This sort missed its lab check, of activation energies in metals. Differences between guests in one metal were off by 0.41 eV, or 148% of their measured size. Differences between metals' self-diffusion were off by 0.50 eV, or 54% of their measured size. Most guests' measurements are of the triple product, which includes segregation, and were compared with the route's top over the guest in the perfect crystal. The median of three of our higher-energy boundaries stood for a polycrystal. Each was taken in its easiest direction, though a real polycrystal needs the harder ones too."}], "members": [{"member": "Ni (fcc)"}, {"member": "Cu (fcc)", "r²SCAN": 0.85, "PBEsol": 0.94, "RPBE": 0.69}, {"member": "Mo (bcc)", "note": "For P in place of Mo, with one Mo vacancy, at the boundary: at its highest point in either direction the two sides have sheared by 0.5 Å, which one defect couldn't do to a wide boundary, so that barrier may depend on the cell's width. For P as an interstitial, or on a site beside an interstitial Mo atom, at the boundary: its highest hop along [1-10] moves 5 atoms at once, by 7.5 Å in all, in a cell only 9.5 Å wide, so its barrier may depend on that width.", "r²SCAN": 1.83, "PBEsol": 1.74, "RPBE": 1.6}, {"member": "Rh (fcc)", "r²SCAN": 0.77, "PBEsol": 0.8, "RPBE": 0.69}, {"member": "Ir (fcc)", "r²SCAN": 0.83, "PBEsol": 0.86, "RPBE": 0.74}]}, {"quantity": "segregation energy of the lowest state, in eV (negative where it's bound)", "methods_and_checks": [{"for": ["Ni (fcc)"], "about": "Each activation energy counts from the lowest state in its own cell, so a boundary that binds the mover can have a higher one than the crystal and still carry more. H, B, C, N and O were made to travel only as interstitials. This sort missed its lab check, of activation energies in metals. Differences between guests in one metal were off by 0.41 eV, or 148% of their measured size. Differences between metals' self-diffusion were off by 0.50 eV, or 54% of their measured size. Most guests' measurements are of the triple product, which includes segregation, and were compared with the route's top over the guest in the perfect crystal. The median of three of our higher-energy boundaries stood for a polycrystal. Each was taken in its easiest direction, though a real polycrystal needs the harder ones too."}, {"for": ["Cu (fcc)", "Mo (bcc)", "Rh (fcc)", "Ir (fcc)"], "about": "r²SCAN forms and saddles in the DFT code, from a learned potential's search, with the other methods as single points on those structures, scaled to their own lattices. They're at 0 K, with one defect in a small periodic cell. Each activation energy counts from the lowest state in its own cell, so a boundary that binds the mover can have a higher one than the crystal and still carry more. H, B, C, N and O were made to travel only as interstitials. This sort missed its lab check, of activation energies in metals. Differences between guests in one metal were off by 0.41 eV, or 148% of their measured size. Differences between metals' self-diffusion were off by 0.50 eV, or 54% of their measured size. Most guests' measurements are of the triple product, which includes segregation, and were compared with the route's top over the guest in the perfect crystal. The median of three of our higher-energy boundaries stood for a polycrystal. Each was taken in its easiest direction, though a real polycrystal needs the harder ones too."}], "members": [{"member": "Ni (fcc)"}, {"member": "Cu (fcc)", "r²SCAN": -0.6, "PBEsol": -0.57, "RPBE": -0.51}, {"member": "Mo (bcc)", "note": "For P in place of Mo, with one Mo vacancy, at the boundary: at its highest point in either direction the two sides have sheared by 0.5 Å, which one defect couldn't do to a wide boundary, so that barrier may depend on the cell's width. For P as an interstitial, or on a site beside an interstitial Mo atom, at the boundary: its highest hop along [1-10] moves 5 atoms at once, by 7.5 Å in all, in a cell only 9.5 Å wide, so its barrier may depend on that width.", "r²SCAN": -2.26, "PBEsol": -2.01, "RPBE": -2.05}, {"member": "Rh (fcc)", "r²SCAN": -1.75, "PBEsol": -1.64, "RPBE": -1.68}, {"member": "Ir (fcc)", "r²SCAN": -2.12, "PBEsol": -2.01, "RPBE": -1.92}]}, {"quantity": "activation energy in the easiest direction less the perfect crystal's, in eV", "methods_and_checks": [{"for": ["Ni (fcc)"], "about": "Each activation energy counts from the lowest state in its own cell, so a boundary that binds the mover can have a higher one than the crystal and still carry more. H, B, C, N and O were made to travel only as interstitials. This sort missed its lab check, of activation energies in metals. Differences between guests in one metal were off by 0.41 eV, or 148% of their measured size. Differences between metals' self-diffusion were off by 0.50 eV, or 54% of their measured size. Most guests' measurements are of the triple product, which includes segregation, and were compared with the route's top over the guest in the perfect crystal. The median of three of our higher-energy boundaries stood for a polycrystal. Each was taken in its easiest direction, though a real polycrystal needs the harder ones too."}, {"for": ["Cu (fcc)", "Mo (bcc)", "Rh (fcc)", "Ir (fcc)"], "about": "r²SCAN forms and saddles in the DFT code, from a learned potential's search, with the other methods as single points on those structures, scaled to their own lattices. They're at 0 K, with one defect in a small periodic cell. Each activation energy counts from the lowest state in its own cell, so a boundary that binds the mover can have a higher one than the crystal and still carry more. H, B, C, N and O were made to travel only as interstitials. This sort missed its lab check, of activation energies in metals. Differences between guests in one metal were off by 0.41 eV, or 148% of their measured size. Differences between metals' self-diffusion were off by 0.50 eV, or 54% of their measured size. Most guests' measurements are of the triple product, which includes segregation, and were compared with the route's top over the guest in the perfect crystal. The median of three of our higher-energy boundaries stood for a polycrystal. Each was taken in its easiest direction, though a real polycrystal needs the harder ones too."}], "members": [{"member": "Ni (fcc)"}, {"member": "Cu (fcc)", "r²SCAN": -0.66, "PBEsol": -0.7, "RPBE": -0.6}, {"member": "Mo (bcc)", "note": "For P in place of Mo, with one Mo vacancy, at the boundary: at its highest point in either direction the two sides have sheared by 0.5 Å, which one defect couldn't do to a wide boundary, so that barrier may depend on the cell's width. For P as an interstitial, or on a site beside an interstitial Mo atom, at the boundary: its highest hop along [1-10] moves 5 atoms at once, by 7.5 Å in all, in a cell only 9.5 Å wide, so its barrier may depend on that width.", "r²SCAN": -2.2, "PBEsol": -2.16, "RPBE": -2.02}, {"member": "Rh (fcc)", "r²SCAN": -1.31, "PBEsol": -1.71, "RPBE": -1.21}, {"member": "Ir (fcc)", "r²SCAN": -1.3, "PBEsol": -1.73, "RPBE": -1.31}]}, {"quantity": "activation energy of that mover's dilute flux in the easiest direction less the perfect crystal's, in eV (with the segregation energy counted)", "methods_and_checks": [{"for": ["Ni (fcc)"], "about": "Each activation energy counts from the lowest state in its own cell, so a boundary that binds the mover can have a higher one than the crystal and still carry more. H, B, C, N and O were made to travel only as interstitials. This sort missed its lab check, of activation energies in metals. Differences between guests in one metal were off by 0.41 eV, or 148% of their measured size. Differences between metals' self-diffusion were off by 0.50 eV, or 54% of their measured size. Most guests' measurements are of the triple product, which includes segregation, and were compared with the route's top over the guest in the perfect crystal. The median of three of our higher-energy boundaries stood for a polycrystal. Each was taken in its easiest direction, though a real polycrystal needs the harder ones too."}, {"for": ["Cu (fcc)", "Mo (bcc)", "Rh (fcc)", "Ir (fcc)"], "about": "r²SCAN forms and saddles in the DFT code, from a learned potential's search, with the other methods as single points on those structures, scaled to their own lattices. They're at 0 K, with one defect in a small periodic cell. Each activation energy counts from the lowest state in its own cell, so a boundary that binds the mover can have a higher one than the crystal and still carry more. H, B, C, N and O were made to travel only as interstitials. This sort missed its lab check, of activation energies in metals. Differences between guests in one metal were off by 0.41 eV, or 148% of their measured size. Differences between metals' self-diffusion were off by 0.50 eV, or 54% of their measured size. Most guests' measurements are of the triple product, which includes segregation, and were compared with the route's top over the guest in the perfect crystal. The median of three of our higher-energy boundaries stood for a polycrystal. Each was taken in its easiest direction, though a real polycrystal needs the harder ones too."}], "members": [{"member": "Ni (fcc)"}, {"member": "Cu (fcc)", "r²SCAN": -1.26, "PBEsol": -1.27, "RPBE": -1.11}, {"member": "Mo (bcc)", "note": "For P in place of Mo, with one Mo vacancy, at the boundary: at its highest point in either direction the two sides have sheared by 0.5 Å, which one defect couldn't do to a wide boundary, so that barrier may depend on the cell's width. For P as an interstitial, or on a site beside an interstitial Mo atom, at the boundary: its highest hop along [1-10] moves 5 atoms at once, by 7.5 Å in all, in a cell only 9.5 Å wide, so its barrier may depend on that width.", "r²SCAN": -4.47, "PBEsol": -4.17, "RPBE": -4.07}, {"member": "Rh (fcc)", "r²SCAN": -3.06, "PBEsol": -3.35, "RPBE": -2.89}, {"member": "Ir (fcc)", "r²SCAN": -3.41, "PBEsol": -3.74, "RPBE": -3.23}]}]}